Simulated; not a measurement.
{"material": "P6₃/mmc C(0001) on Ibam Ba₂ZnBi₂(110)", "family": "metals on semiconductors and insulators", "design": {"substrate": "Ba2ZnBi2", "film": "C P6_3/mmc", "fit": 1}, "method": "One abrupt interface between two stoichiometric slabs in vacuum, at 0 K, with the film strained to the substrate. Indices are on the axes of each space group's standard setting. Each crystal was relaxed beforehand in r²SCAN+rVV10 in VASP. The learned potential PET-MAD ranked its faces and endings, and with D3 chose the arrangement, and but for magnetic metals and some other magnets set the film's thinning and inner displacements and each slab's far face, which DFT holds as they are. r²SCAN+rVV10 in our DFT code (PAW, 480 eV, dipole correction) relaxed up to 6 Å on each side of the interface, and the same atoms of each slab alone, for up to three pairs of endings. The values are those of the pair with the highest work of separation less the cost of its two cuts, which is the potential's less what the bare slabs gain in DFT. Band edges are those of the unstrained bulk crystals in HSE06, plus any spin–orbit shift from r²SCAN in VASP, lined up by the atoms' potentials in each slab's middle, and followed to the interface along any field there.", "check_against_measurements": {"summary": "The barriers were compared with published measurements on 249 pairs, whatever face was measured and with a pair's two barriers related by its measured gap, and were 0.45 eV off for electrons and 0.53 for holes (root mean square), with the largest misses on wide gaps. Their differences between two substrates under one metal beat predicting none, though for electrons only narrowly without the gaps of over 5 eV, but those between two metals on one substrate didn't: they were 0.44 eV off against 0.38, though 70% of those measured at 0.2 eV or more had the right sign. The works were compared with those of 62 pairs, mostly from liquid drops on ceramics or glass and then raised by 28% (the median by which the solid metals' calculated surface energies exceed their liquids' measured surface tensions), and were 0.76 J/m² too high on average, most of all on nitrides, SiC and diamond, and their differences were worse than predicting none (1.04 against 0.54 J/m²). The dipole is unchecked. Where two metals' barriers were calculated to differ by 0.65 eV or more, the measured difference was typically a third of that, so a ranking of metals is the calculation's, and may not hold in real contacts. The 25 electron barriers that were calculated at 0.6 eV or less, with 1.5 eV or more for holes, were 0.5 eV too low on average. About a fifth of the library was added after this comparison: most of its magnets, ordered alloys and semimetals, every crystal of over 24 atoms, and those with Pr, Nd or a noble gas. Eleven electron barriers with those metals, seven of them Cr's, were then 0.77 eV off, or 0.43 without Cr on BN, which was 2.2 eV too low. Three more were stopped unfinished.", "properties": {"electron barrier": {"bar": "missed, with an error in a change of substrate of 0.63 eV, against a bar of 0.40 and 1.31 for predicting no change", "least_change_taken_as_resolved": "0.65 eV"}, "hole barrier": {"bar": "missed, with an error in a change of substrate of 0.80 eV, against a bar of 0.40 and 1.71 for predicting no change", "least_change_taken_as_resolved": "0.8 eV"}}, "failed": {"a barrier's change between two metals on one substrate": "an error of 0.44 eV, against a bar of 0.40 and 0.38 for predicting no change", "work of separation": "an error in a change of 1.04 J/m², against a bar of 0.45 and 0.54 for predicting no change"}}, "known_limit": "Against measurements of liquid metals on crystals with a gap, this method's works of separation did worse than predicting no change. They are those of ideal, clean faces, and can be many times the measured ones, above all on diamond, SiC and nitrides. Our DFT code often warns that a k-mesh, which is shifted off Γ, lacks the crystal's symmetry. For 107 bulk crystals with that warning, the HSE06 gaps were within 0.1 eV of VASP's. Its effect on the slabs is untested.", "warnings": ["Spin–orbit coupling may close or invert Ba₂ZnBi₂'s gap, which these edges don't allow for, so they may be out by a few tenths of an eV.", "Nothing tests how far the two crystals would react in time, or whether this interface could be grown. Other faces, endings or oxygen contents can give very different values."], "caution": "Some of these results are doubtful; see the notes after them.", "substrate": {"formula": "Ba2ZnBi2", "space_group": "Ibam", "lattice_lengths_A": [7.304, 14.387, 7.094], "face": "(110)", "cells_in_the_ending": 1, "outer_planes_before_relaxing": "Ba, Bi at 0.7 Å, Ba at 1.8 Å, Bi at 2.2 Å", "on_the_relaxed_bare_face": "each element's outermost atom lies at a depth of 0.0 Å for Ba, 0.5 Å for Bi and 2.6 Å for Zn", "hse06_gap_eV": 0.03, "r2scan_rvv10_gap_without_spin_orbit_coupling_eV": 0.37, "spin_orbit_coupling_included": true, "bare_ionisation_energy_eV": 2.17, "bare_electron_affinity_eV": 2.13}, "film": {"formula": "C", "space_group": "P6_3/mmc", "lattice_lengths_A": [2.456, 2.456, 6.64], "face": "(0001)", "cells_in_the_ending": 1, "outer_planes_before_relaxing": "C₂, C₂ at 3.3 Å", "note": "The lattice lengths are the unstrained crystal's, and the bare levels the strained film's.", "bare_work_function_eV": 4.47}, "fit": "21 cells of C(0001) on 2 of Ba₂ZnBi₂(110), with [7-5-20] along [1-11], in 114.5 Å² and 248 atoms; the film is strained by +4.9% and −0.5% in the plane and +0.4% along its normal", "values": {"electron_barrier_eV": 0.53, "hole_barrier_eV": -0.49, "work_of_separation_J_per_m2": 0.37, "shortest_distance_across_A": 3.1, "interface_dipole_eV": 1.81}, "standard_errors": {"electron_barrier_eV": 0.49, "hole_barrier_eV": 0.49, "interface_dipole_eV": 0.49}, "definitions": {"electron_barrier_eV": "The substrate's conduction edge less the Fermi level.", "hole_barrier_eV": "The Fermi level less the substrate's valence edge.", "work_of_separation_J_per_m2": "The energy to part the interface into two relaxed slabs, with the film still strained.", "shortest_distance_across_A": "The shortest distance between an atom of the substrate and one of the film.", "interface_dipole_eV": "How far joining raises the film's levels against the substrate's, from where a common vacuum level puts them.", "standard_errors": "Rough allowances for tied endings, a field in a slab, charge in r²SCAN's bands or a semimetal's gap on the k-mesh. They aren't statistical, and leave out the method's own error."}, "search": ["the learned potential PET-MAD, with D3's dispersion, relaxed 32 placings, and has a work of separation of 0.26 J/m² for this one", "Ba₂ZnBi₂ ends, before relaxing and in one cell of its face, in Ba, Bi at 0.7 Å, Ba at 1.8 Å, Bi at 2.2 Å", "C ends, before relaxing and in one cell of its face, in C₂, C₂ at 3.3 Å"], "other_endings": [], "bonding": "shortest distance across 3.10 Å (C–Ba, the film's atom first); contacts within 1.17 times their covalent radii and 0.7 Å of both atoms' shortest: C–Ba 7.0 per nm² at 3.10–3.37 Å", "structure": {"cell_A": [[3.547, 8.067, 0.0], [-10.641, 8.067, 0.0], [0.0, 0.0, 51.84]], "symbols": "Ba Bi Ba Bi Zn Zn Bi Ba Bi Ba Ba Bi Ba Bi Zn Zn Bi Ba Bi Ba Ba Bi Ba Bi Zn Zn Bi Ba Bi Ba Ba Bi Ba Bi Zn Zn Bi Ba Bi Ba Ba Bi Ba Bi Zn Zn Bi Ba Bi Ba Ba Bi Ba Bi Zn Zn Bi Ba Bi Ba Ba Bi Ba Bi Zn Zn Bi Ba Bi Ba Ba Bi Ba Bi Zn Zn Bi Ba Bi Ba C C C C C C C C C C C C C C C C C C C C C C C C C C C C C C C C C C C C C C C C C C C C C C C C C C C C C C C C C C C C C C C C C C C C C C C C C C C C C C C C C C C C C C C C C C C C C C C C C C C C C C C C C C C C C C C C C C C C C C C C C C C C C C C C C C C C C C C C C C C C C C C C C C C C C C C C C C C C C C C C C C C C C C C C", "substrate_atoms": 80, "positions_from_the_learned_potential_A": [[-7.1, 9.2, 6.72], [-0.0, 1.1, 7.18], [-0.0, 4.51, 8.34], [-7.1, 12.0, 8.64], [-5.26, 9.91, 9.33], [-8.94, 9.91, 9.34], [-0.0, 7.77, 9.92], [-7.1, 15.23, 10.27], [-0.0, 2.59, 11.43], [-7.09, 10.69, 12.1], [-0.0, 5.84, 13.03], [-7.09, 13.92, 13.73], [0.0, 1.25, 14.8], [-7.09, 8.75, 15.2], [1.77, 6.61, 15.82], [-1.77, 6.61, 15.82], [0.0, 4.47, 16.45], [-7.09, 11.97, 16.85], [-7.09, 15.44, 17.92], [0.0, 7.38, 18.61], [-0.0, 2.54, 19.55], [-7.09, 10.62, 20.24], [-7.09, 14.08, 21.31], [-0.0, 5.44, 21.71], [-8.87, 11.37, 22.34], [-5.32, 11.37, 22.34], [0.0, 1.17, 22.96], [-7.09, 8.67, 23.36], [-7.09, 12.13, 24.43], [0.0, 4.07, 25.12], [-7.09, 15.37, 26.06], [-0.0, 7.33, 26.71], [-7.09, 10.83, 27.87], [0.0, 2.15, 28.23], [-8.83, 8.09, 28.81], [-5.35, 8.1, 28.81], [-7.08, 14.05, 29.49], [0.02, 5.42, 29.82], [-7.1, 8.87, 30.85], [0.01, 0.65, 31.63], [-0.01, 9.2, 6.72], [-3.55, 9.17, 7.18], [-3.55, 12.58, 8.34], [-3.55, 3.93, 8.64], [-1.71, 1.84, 9.33], [-1.84, 9.91, 9.34], [-7.1, 7.77, 9.92], [-3.55, 7.16, 10.27], [-3.55, 10.66, 11.43], [0.0, 10.69, 12.1], [-7.09, 5.84, 13.03], [-3.55, 5.86, 13.73], [-3.55, 9.32, 14.8], [-0.0, 8.75, 15.2], [-5.32, 6.61, 15.82], [-5.32, 14.68, 15.82], [-3.55, 12.54, 16.45], [-3.55, 3.91, 16.85], [-3.55, 7.37, 17.92], [-7.09, 7.38, 18.61], [-3.55, 10.61, 19.55], [0.0, 10.62, 20.24], [-3.55, 6.01, 21.31], [-7.09, 5.44, 21.71], [-1.77, 11.37, 22.34], [-1.77, 3.31, 22.34], [-3.55, 9.24, 22.96], [-0.0, 8.67, 23.36], [-3.55, 4.06, 24.43], [-3.55, 12.14, 25.12], [-3.55, 7.3, 26.06], [-7.09, 7.32, 26.71], [-3.55, 2.76, 27.9], [-3.55, 10.25, 28.23], [-1.75, 8.1, 28.84], [1.75, 8.11, 28.84], [-3.55, 5.99, 29.51], [-7.07, 5.45, 29.96], [-0.01, 8.82, 30.9], [-3.59, 8.78, 31.61], [-1.09, 1.18, 45.12], [-0.92, 2.6, 45.12], [-1.04, 1.1, 41.55], [-2.23, 1.99, 41.55], [-1.07, 1.15, 38.01], [-0.91, 2.56, 38.02], [-1.06, 1.04, 34.61], [-2.24, 1.93, 34.59], [-2.1, 3.49, 45.12], [-1.93, 4.9, 45.12], [-2.06, 3.4, 41.55], [-3.24, 4.29, 41.55], [-2.09, 3.45, 38.03], [-1.92, 4.87, 38.03], [-2.07, 3.34, 34.58], [-3.25, 4.23, 34.57], [-0.58, 5.41, 45.12], [-0.41, 6.82, 45.12], [-0.54, 5.32, 41.55], [-1.72, 6.21, 41.55], [-0.56, 5.37, 38.03], [-0.4, 6.78, 38.02], [-0.55, 5.26, 34.6], [-1.73, 6.15, 34.6], [0.94, 7.33, 45.12], [1.11, 8.74, 45.12], [0.98, 7.24, 41.55], [-0.2, 8.13, 41.55], [0.96, 7.3, 38.02], [1.12, 8.71, 38.02], [0.97, 7.18, 34.6], [-0.21, 8.07, 34.62], [-4.64, 3.87, 45.12], [-4.47, 5.29, 45.12], [-4.59, 3.78, 41.55], [-5.77, 4.68, 41.55], [-4.62, 3.84, 38.03], [-4.45, 5.25, 38.03], [-4.6, 3.72, 34.58], [-5.79, 4.61, 34.56], [-3.12, 5.79, 45.12], [-2.95, 7.21, 45.12], [-3.07, 5.71, 41.55], [-4.25, 6.6, 41.55], [-3.1, 5.76, 38.03], [-2.93, 7.17, 38.02], [-3.08, 5.64, 34.57], [-4.26, 6.53, 34.57], [-1.6, 7.71, 45.12], [-1.43, 9.13, 45.12], [-1.55, 7.63, 41.55], [-2.73, 8.52, 41.55], [-1.58, 7.67, 38.01], [-1.41, 9.09, 38.02], [-1.56, 7.56, 34.61], [-2.74, 8.45, 34.61], [-0.08, 9.64, 45.12], [-3.46, 2.98, 45.12], [-0.03, 9.55, 41.55], [-1.21, 10.44, 41.55], [-0.06, 9.6, 38.02], [-3.44, 2.95, 38.02], [-0.04, 9.49, 34.61], [-1.22, 10.38, 34.59], [-5.65, 6.18, 45.12], [-5.48, 7.59, 45.12], [-5.6, 6.09, 41.55], [-6.79, 6.98, 41.55], [-5.63, 6.14, 38.02], [-5.46, 7.55, 38.02], [-5.61, 6.02, 34.56], [-6.79, 6.92, 34.59], [-4.13, 8.1, 45.12], [-3.96, 9.51, 45.12], [-4.08, 8.01, 41.55], [-5.27, 8.9, 41.55], [-4.11, 8.06, 38.01], [-3.94, 9.47, 38.02], [-4.1, 7.95, 34.6], [-5.29, 8.84, 34.59], [-2.61, 10.02, 45.12], [-2.44, 11.43, 45.12], [-2.56, 9.93, 41.55], [-3.75, 10.82, 41.55], [-2.59, 9.98, 38.02], [-2.42, 11.4, 38.02], [-2.57, 9.87, 34.58], [-3.75, 10.76, 34.57], [-8.18, 6.56, 45.12], [-8.02, 7.98, 45.12], [-8.14, 6.47, 41.55], [-9.32, 7.37, 41.55], [-8.16, 6.53, 38.03], [-7.99, 7.94, 38.02], [-8.15, 6.41, 34.57], [-9.33, 7.3, 34.58], [-6.66, 8.48, 45.12], [-6.5, 9.9, 45.12], [-6.62, 8.39, 41.55], [-7.8, 9.29, 41.55], [-6.64, 8.45, 38.02], [-6.48, 9.86, 38.02], [-6.63, 8.33, 34.61], [-7.81, 9.22, 34.62], [-5.14, 10.4, 45.12], [-4.98, 11.82, 45.12], [-5.1, 10.32, 41.55], [-6.28, 11.21, 41.55], [-5.12, 10.37, 38.02], [-4.96, 11.78, 38.02], [-5.11, 10.26, 34.57], [-6.29, 11.15, 34.57], [-3.62, 12.32, 45.12], [-7.0, 5.67, 45.12], [-3.58, 12.24, 41.55], [-4.76, 13.13, 41.55], [-3.6, 12.29, 38.03], [-6.99, 5.63, 38.02], [-3.59, 12.17, 34.56], [-4.77, 13.07, 34.56], [-9.2, 8.87, 45.12], [-9.03, 10.28, 45.12], [-9.15, 8.78, 41.55], [0.31, 1.6, 41.55], [-9.18, 8.83, 38.02], [-9.01, 10.25, 38.01], [-9.16, 8.72, 34.61], [0.3, 1.55, 34.62], [-7.68, 10.79, 45.12], [-7.51, 12.2, 45.12], [-7.63, 10.7, 41.55], [-8.81, 11.59, 41.55], [-7.66, 10.75, 38.02], [-7.48, 12.17, 38.03], [-7.64, 10.64, 34.59], [-8.82, 11.53, 34.59], [-6.16, 12.71, 45.12], [-5.99, 14.12, 45.12], [-6.11, 12.62, 41.55], [-7.29, 13.51, 41.55], [-6.13, 12.68, 38.02], [-5.97, 14.09, 38.02], [-6.12, 12.56, 34.56], [-7.3, 13.45, 34.57], [0.43, 3.1, 45.12], [0.6, 4.52, 45.12], [0.48, 3.02, 41.55], [-0.71, 3.91, 41.55], [0.45, 3.07, 38.02], [0.62, 4.48, 38.02], [0.46, 2.97, 34.6], [-0.72, 3.85, 34.59], [1.95, 5.03, 45.12], [2.12, 6.44, 45.12], [2.0, 4.94, 41.55], [0.82, 5.83, 41.55], [1.98, 4.99, 38.03], [2.14, 6.4, 38.02], [1.99, 4.88, 34.59], [0.81, 5.77, 34.6], [-7.17, 15.01, 45.12], [0.09, 0.29, 45.12], [-7.12, 14.93, 41.55], [2.34, 7.75, 41.55], [-7.15, 14.98, 38.02], [0.11, 0.26, 38.02], [-7.14, 14.86, 34.58], [2.32, 7.69, 34.59]], "relaxed_positions_A": [[-7.1, 9.2, 6.72], [-0.0, 1.1, 7.18], [-0.0, 4.51, 8.34], [-7.1, 12.0, 8.64], [-5.26, 9.91, 9.33], [-8.94, 9.91, 9.34], [-0.0, 7.77, 9.92], [-7.1, 15.23, 10.27], [-0.0, 2.59, 11.43], [-7.09, 10.69, 12.1], [0.0, 5.84, 13.03], [-7.09, 13.92, 13.73], [0.0, 1.25, 14.8], [-7.09, 8.75, 15.2], [1.77, 6.61, 15.82], [-1.77, 6.61, 15.82], [0.0, 4.47, 16.45], [-7.09, 11.97, 16.85], [-7.09, 15.44, 17.92], [0.0, 7.38, 18.61], [0.0, 2.54, 19.55], [-7.09, 10.62, 20.24], [-7.09, 14.08, 21.31], [0.0, 5.44, 21.71], [-8.87, 11.37, 22.34], [-5.32, 11.37, 22.34], [0.0, 1.17, 22.96], [-7.09, 8.67, 23.36], [-7.09, 12.13, 24.43], [0.0, 4.07, 25.12], [-7.09, 15.37, 26.06], [-0.01, 7.3, 26.74], [-7.1, 10.82, 27.91], [-0.0, 2.17, 28.3], [-8.85, 8.07, 28.86], [-5.36, 8.08, 28.86], [-7.11, 14.03, 29.5], [-0.02, 5.41, 30.0], [-7.11, 8.82, 30.91], [0.0, 0.63, 31.66], [-0.01, 9.2, 6.72], [-3.55, 9.17, 7.18], [-3.55, 12.58, 8.34], [-3.55, 3.93, 8.64], [-1.71, 1.84, 9.33], [-1.84, 9.91, 9.34], [-7.1, 7.77, 9.92], [-3.55, 7.16, 10.27], [-3.55, 10.66, 11.43], [0.0, 10.69, 12.1], [-7.09, 5.84, 13.03], [-3.55, 5.86, 13.73], [-3.55, 9.32, 14.8], [0.0, 8.75, 15.2], [-5.32, 6.61, 15.82], [-5.32, 14.68, 15.82], [-3.55, 12.54, 16.45], [-3.55, 3.91, 16.85], [-3.55, 7.37, 17.92], [-7.09, 7.38, 18.61], [-3.55, 10.61, 19.55], [0.0, 10.62, 20.24], [-3.55, 6.01, 21.31], [-7.09, 5.44, 21.71], [-1.77, 11.37, 22.34], [-1.77, 3.31, 22.34], [-3.55, 9.24, 22.96], [0.0, 8.67, 23.36], [-3.55, 4.06, 24.43], [-3.55, 12.14, 25.12], [-3.55, 7.3, 26.06], [-7.1, 7.29, 26.73], [-3.55, 2.77, 27.92], [-3.55, 10.24, 28.28], [-1.75, 8.08, 28.87], [1.73, 8.07, 28.86], [-3.55, 5.99, 29.53], [-7.1, 5.4, 29.93], [-0.01, 8.84, 30.91], [-3.59, 8.8, 31.64], [-1.14, 1.29, 44.82], [-0.97, 2.71, 44.82], [-1.1, 1.21, 41.25], [-2.28, 2.1, 41.25], [-1.06, 1.08, 37.9], [-0.89, 2.49, 37.9], [-1.04, 1.1, 34.58], [-2.22, 1.99, 34.56], [-2.15, 3.6, 44.82], [-1.99, 5.01, 44.82], [-2.11, 3.51, 41.25], [-3.29, 4.4, 41.25], [-2.08, 3.37, 37.9], [-1.91, 4.79, 37.9], [-2.05, 3.4, 34.54], [-3.22, 4.3, 34.54], [-0.63, 5.52, 44.82], [-0.47, 6.93, 44.82], [-0.59, 5.43, 41.25], [-1.77, 6.32, 41.25], [-0.56, 5.29, 37.9], [-0.39, 6.71, 37.9], [-0.52, 5.32, 34.52], [-1.7, 6.22, 34.54], [0.89, 7.44, 44.82], [1.05, 8.86, 44.82], [0.93, 7.35, 41.25], [-0.25, 8.25, 41.25], [0.96, 7.22, 37.9], [1.13, 8.64, 37.9], [0.99, 7.24, 34.56], [-0.18, 8.14, 34.59], [-4.69, 3.98, 44.82], [-4.52, 5.4, 44.82], [-4.64, 3.9, 41.25], [-5.82, 4.79, 41.25], [-4.61, 3.76, 37.9], [-4.44, 5.18, 37.9], [-4.57, 3.79, 34.54], [-5.76, 4.68, 34.53], [-3.17, 5.9, 44.82], [-3.0, 7.32, 44.82], [-3.12, 5.82, 41.25], [-4.3, 6.71, 41.25], [-3.09, 5.68, 37.9], [-2.92, 7.1, 37.9], [-3.05, 5.71, 34.54], [-4.24, 6.59, 34.56], [-1.65, 7.83, 44.82], [-1.48, 9.24, 44.82], [-1.6, 7.74, 41.25], [-2.78, 8.63, 41.25], [-1.57, 7.6, 37.9], [-1.4, 9.02, 37.9], [-1.53, 7.63, 34.57], [-2.72, 8.52, 34.6], [-0.13, 9.75, 44.82], [-3.51, 3.09, 44.82], [-0.08, 9.66, 41.25], [-1.26, 10.55, 41.25], [-0.05, 9.52, 37.9], [-3.43, 2.87, 37.89], [-0.02, 9.55, 34.58], [-1.19, 10.45, 34.56], [-5.7, 6.29, 44.82], [-5.53, 7.7, 44.82], [-5.66, 6.2, 41.25], [-6.84, 7.09, 41.25], [-5.63, 6.07, 37.89], [-5.46, 7.48, 37.9], [-5.6, 6.09, 34.54], [-6.77, 6.99, 34.55], [-4.18, 8.21, 44.82], [-4.01, 9.62, 44.82], [-4.14, 8.12, 41.25], [-5.32, 9.01, 41.25], [-4.1, 7.99, 37.9], [-3.93, 9.4, 37.9], [-4.07, 8.0, 34.59], [-5.25, 8.91, 34.57], [-2.66, 10.13, 44.82], [-2.49, 11.54, 44.82], [-2.62, 10.04, 41.25], [-3.8, 10.93, 41.25], [-2.58, 9.91, 37.9], [-2.42, 11.32, 37.89], [-2.54, 9.93, 34.56], [-3.73, 10.83, 34.53], [-8.23, 6.67, 44.82], [-8.07, 8.09, 44.82], [-8.19, 6.59, 41.25], [-9.37, 7.48, 41.25], [-8.16, 6.45, 37.89], [-7.99, 7.87, 37.9], [-8.12, 6.47, 34.53], [-9.3, 7.36, 34.54], [-6.71, 8.59, 44.82], [-6.55, 10.01, 44.82], [-6.67, 8.51, 41.25], [-7.85, 9.4, 41.25], [-6.64, 8.37, 37.9], [-6.47, 9.78, 37.9], [-6.61, 8.39, 34.57], [-7.78, 9.29, 34.57], [-5.19, 10.51, 44.82], [-5.03, 11.93, 44.82], [-5.15, 10.43, 41.25], [-6.33, 11.32, 41.25], [-5.12, 10.29, 37.9], [-4.95, 11.7, 37.89], [-5.08, 10.32, 34.54], [-6.27, 11.21, 34.53], [-3.67, 12.44, 44.82], [-7.05, 5.78, 44.82], [-3.63, 12.35, 41.25], [-4.81, 13.24, 41.25], [-3.6, 12.21, 37.89], [-6.98, 5.56, 37.89], [-3.56, 12.24, 34.51], [-4.75, 13.13, 34.52], [-9.25, 8.98, 44.82], [-9.08, 10.39, 44.82], [-9.2, 8.89, 41.25], [0.26, 1.71, 41.25], [-9.18, 8.75, 37.9], [-9.0, 10.17, 37.9], [-9.14, 8.78, 34.57], [0.32, 1.61, 34.58], [-7.73, 10.9, 44.82], [-7.56, 12.31, 44.82], [-7.68, 10.81, 41.25], [-8.86, 11.7, 41.25], [-7.65, 10.67, 37.9], [-7.48, 12.09, 37.89], [-7.62, 10.7, 34.55], [-8.8, 11.59, 34.53], [-6.21, 12.82, 44.82], [-6.04, 14.23, 44.82], [-6.16, 12.73, 41.25], [-7.34, 13.62, 41.25], [-6.13, 12.6, 37.89], [-5.96, 14.01, 37.9], [-6.1, 12.62, 34.52], [-7.28, 13.51, 34.52], [0.38, 3.22, 44.82], [0.55, 4.63, 44.82], [0.42, 3.13, 41.25], [-0.76, 4.02, 41.25], [0.46, 2.99, 37.89], [0.63, 4.41, 37.89], [0.49, 3.02, 34.54], [-0.69, 3.91, 34.53], [1.9, 5.14, 44.82], [2.07, 6.55, 44.82], [1.94, 5.05, 41.25], [0.76, 5.94, 41.25], [1.98, 4.91, 37.9], [2.14, 6.33, 37.9], [2.01, 4.94, 34.53], [0.83, 5.83, 34.53], [-7.22, 15.12, 44.82], [0.04, 0.4, 44.82], [-7.18, 15.04, 41.25], [2.28, 7.86, 41.25], [-7.14, 14.9, 37.9], [0.11, 0.18, 37.9], [-7.11, 14.92, 34.54], [2.35, 7.75, 34.57]], "largest_force_eV_per_A": 0.206}, "notes_on_the_results": {"warnings": ["The Fermi level has reached r²SCAN's own valence band, whose carriers hold it back, so the barriers are less sure. The edges are read just behind the relaxed atoms.", "A negative barrier's size isn't reliable, since the edges were corrected after the charge had settled, and the k-mesh misses the band's extremum. It means that there is little or no barrier, and that the other is about the gap.", "C has few states at its Fermi level, which its faces, strain or doping can therefore move, and it's calculated without spin–orbit coupling. On this k-mesh its slab shows a gap of 0.44 eV, within which that level is unsure, and the standard errors allow half of it."]}, "run_times": ["structure search with the learned potential PET-MAD and D3 (248 atoms): 1,232 s on 16 vCPUs (AMD EPYC).", "r²SCAN+rVV10 potentials and edges of a bulk crystal in our DFT code (10 atoms): 13 s on 16 vCPUs (AMD EPYC).", "HSE06 band edges of a bulk crystal in our DFT code (10 atoms): 21 s on 16 vCPUs (AMD EPYC).", "r²SCAN+rVV10 relaxation of a slab in our DFT code, 4 runs (80 to 248 atoms): 173 to 1,396 s each on 16 vCPUs (AMD EPYC, Intel Xeon).", "r²SCAN+rVV10 single point of a slab in our DFT code (248 atoms): 326 s on 60 vCPUs (AMD EPYC).", "r²SCAN+rVV10 single point of a slab in our DFT code, 2 runs (80 to 168 atoms): 160 to 175 s each on 16 vCPUs (AMD EPYC, Intel Xeon)."]}